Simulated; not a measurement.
{"series": "Ordered monolayers: R–PO(OH)₂ → RPO₃H* + H*; bare AlN(10-10); 2.59 molecules per nm²", "what_changes": "the tail", "about": "These values are gathered from the members' own records, and the series may have further members that aren't given here. A pair of members is compared in the methods that have both. The methods disagree on it if two put it in opposite orders, each by more than any stated margin, and it's otherwise too close to tell if one is within that margin. Signs are counted likewise. A percentage is null where the mean size is within the margin. Agreement between methods doesn't show that they're right.", "quantities": [{"quantity": "the energy of the equation, per molecule, in eV", "methods_and_checks": ["Plane-wave PAW DFT in VASP 6.6.1, at 0 K with no vibrations. rev-vdW-DF2 relaxed the structures, and r²SCAN+rVV10, optB88-vdW and BEEF-vdW are single points on those. These calculations missed our marks against measured monolayers, as their changes of work function are off by 69 to 87%, mostly too negative, and their energies are unchecked. A second, harder search of 55 random layers found a packing over 0.1 eV lower for 3 of them, by up to 0.3 eV (16%). It moved their changes of work function, which depend strongly on the packing, by about 0.14 eV (12%) on average, and by up to 1.6 eV."], "members": [{"member": "R = ethyl", "note": "Protons moved as it relaxed. In each cell the molecules have given 4 to the face, where by the equation they give 2. The values are of the relaxed structure.", "rev-vdW-DF2": -6.57, "r²SCAN+rVV10": -6.99, "optB88-vdW": -6.81, "BEEF-vdW": -6.25}, {"member": "R = butyl", "note": "Protons moved as it relaxed. In each cell the molecules have given 4 to the face, where by the equation they give 2. The values are of the relaxed structure.", "rev-vdW-DF2": -6.73, "r²SCAN+rVV10": -7.15, "optB88-vdW": -7.04, "BEEF-vdW": -6.32}, {"member": "R = 1H,1H,2H,2H-perfluorohexyl", "note": "Protons moved as it relaxed. In each cell the molecules have given 4 to the face, where by the equation they give 2. The values are of the relaxed structure.", "rev-vdW-DF2": -6.84, "r²SCAN+rVV10": -7.33, "optB88-vdW": -7.27, "BEEF-vdW": -6.59}, {"member": "R = pentafluorophenyl", "note": "Protons moved as it relaxed. In each cell the molecules have given 4 to the face, where by the equation they give 2. The values are of the relaxed structure.", "rev-vdW-DF2": -6.74, "r²SCAN+rVV10": -7.22, "optB88-vdW": -7.1, "BEEF-vdW": -6.5}, {"member": "R = phenyl", "note": "Protons moved as it relaxed. In each cell the molecules have given 4 to the face, where by the equation they give 2. The values are of the relaxed structure.", "rev-vdW-DF2": -6.64, "r²SCAN+rVV10": -7.06, "optB88-vdW": -6.91, "BEEF-vdW": -6.34}, {"member": "R = benzyl", "note": "Protons moved as it relaxed. In each cell the molecules have given 4 to the face, where by the equation they give 2. The values are of the relaxed structure.", "rev-vdW-DF2": -7.0, "r²SCAN+rVV10": -7.48, "optB88-vdW": -7.33, "BEEF-vdW": -6.47}, {"member": "R = 1H,1H,2H,2H-perfluorodecyl", "note": "Protons moved as it relaxed. In each cell the molecules have given 4 to the face, where by the equation they give 2. The values are of the relaxed structure.", "rev-vdW-DF2": -6.99, "r²SCAN+rVV10": -7.52, "optB88-vdW": -7.63, "BEEF-vdW": -6.9}, {"member": "R = 11-aminoundecyl", "note": "Protons moved as it relaxed. In each cell the molecules have given 4 to the face, where by the equation they give 2. The values are of the relaxed structure.", "rev-vdW-DF2": -7.29, "r²SCAN+rVV10": -7.7, "optB88-vdW": -7.86, "BEEF-vdW": -6.89}, {"member": "R = 11-hydroxyundecyl", "note": "Protons moved as it relaxed. In each cell the molecules have given 4 to the face, where by the equation they give 2. The values are of the relaxed structure.", "rev-vdW-DF2": -7.34, "r²SCAN+rVV10": -7.8, "optB88-vdW": -7.88, "BEEF-vdW": -6.71}, {"member": "R = undec-10-enyl", "note": "Protons moved as it relaxed. In each cell the molecules have given 4 to the face, where by the equation they give 2. The values are of the relaxed structure.", "rev-vdW-DF2": -7.2, "r²SCAN+rVV10": -7.61, "optB88-vdW": -7.72, "BEEF-vdW": -6.84}, {"member": "R = undecyl", "note": "Protons moved as it relaxed. In each cell the molecules have given 4 to the face, where by the equation they give 2. The values are of the relaxed structure.", "rev-vdW-DF2": -7.2, "r²SCAN+rVV10": -7.6, "optB88-vdW": -7.74, "BEEF-vdW": -6.85}, {"member": "R = 12,12,12-trifluorododecyl", "note": "Protons moved as it relaxed. In each cell the molecules have given 4 to the face, where by the equation they give 2. The values are of the relaxed structure.", "rev-vdW-DF2": -7.26, "r²SCAN+rVV10": -7.66, "optB88-vdW": -7.85, "BEEF-vdW": -6.96}, {"member": "R = biphenyl-4-yl", "note": "Protons moved as it relaxed. In each cell the molecules have given 4 to the face, where by the equation they give 2. The values are of the relaxed structure.", "rev-vdW-DF2": -6.92, "r²SCAN+rVV10": -7.35, "optB88-vdW": -7.37, "BEEF-vdW": -6.59}, {"member": "R = dodecyl", "note": "Protons moved as it relaxed. In each cell the molecules have given 4 to the face, where by the equation they give 2. The values are of the relaxed structure.", "rev-vdW-DF2": -7.29, "r²SCAN+rVV10": -7.69, "optB88-vdW": -7.87, "BEEF-vdW": -6.93}, {"member": "R = octadecyl", "note": "Protons moved as it relaxed. In each cell the molecules have given 4 to the face, where by the equation they give 2. The values are of the relaxed structure.", "rev-vdW-DF2": -7.8, "r²SCAN+rVV10": -8.18, "optB88-vdW": -8.58, "BEEF-vdW": -7.39}], "agreement": {"margin": 0.1, "all methods": {"on_each_member's_sign": {"agree": 15, "disagree": 0}, "on_each_pair's_order": {"agree": 71, "disagree": 7, "too_close_to_tell": 27}}, "r²SCAN+rVV10 against rev-vdW-DF2": {"on_each_member's_sign": {"agree": 15, "disagree": 0}, "on_each_pair's_order": {"agree": 81, "disagree": 0, "too_close_to_tell": 24}, "mean_difference": -0.435, "mean_absolute_difference_as_percent_of_the_mean_size": 6.2, "mean_absolute_difference_in_changes_between_members_as_percent_of_their_mean_size": 12.6}, "optB88-vdW against rev-vdW-DF2": {"on_each_member's_sign": {"agree": 15, "disagree": 0}, "on_each_pair's_order": {"agree": 81, "disagree": 0, "too_close_to_tell": 24}, "mean_difference": -0.477, "mean_absolute_difference_as_percent_of_the_mean_size": 6.8, "mean_absolute_difference_in_changes_between_members_as_percent_of_their_mean_size": 47.1}, "BEEF-vdW against rev-vdW-DF2": {"on_each_member's_sign": {"agree": 15, "disagree": 0}, "on_each_pair's_order": {"agree": 71, "disagree": 4, "too_close_to_tell": 30}, "mean_difference": 0.352, "mean_absolute_difference_as_percent_of_the_mean_size": 5.0, "mean_absolute_difference_in_changes_between_members_as_percent_of_their_mean_size": 36.1}}}, {"quantity": "the change of work function, in eV", "methods_and_checks": ["Plane-wave PAW DFT in VASP 6.6.1, at 0 K with no vibrations. rev-vdW-DF2 relaxed the structures, and r²SCAN+rVV10, optB88-vdW and BEEF-vdW are single points on those. These calculations missed our marks against measured monolayers, as their changes of work function are off by 69 to 87%, mostly too negative, and their energies are unchecked. A second, harder search of 55 random layers found a packing over 0.1 eV lower for 3 of them, by up to 0.3 eV (16%). It moved their changes of work function, which depend strongly on the packing, by about 0.14 eV (12%) on average, and by up to 1.6 eV."], "members": [{"member": "R = ethyl", "note": "Protons moved as it relaxed. In each cell the molecules have given 4 to the face, where by the equation they give 2. The values are of the relaxed structure.", "rev-vdW-DF2": 0.59, "r²SCAN+rVV10": 0.69, "optB88-vdW": 0.61, "BEEF-vdW": 0.77}, {"member": "R = butyl", "note": "Protons moved as it relaxed. In each cell the molecules have given 4 to the face, where by the equation they give 2. The values are of the relaxed structure.", "rev-vdW-DF2": 0.93, "r²SCAN+rVV10": 1.04, "optB88-vdW": 0.96, "BEEF-vdW": 1.12}, {"member": "R = 1H,1H,2H,2H-perfluorohexyl", "note": "Protons moved as it relaxed. In each cell the molecules have given 4 to the face, where by the equation they give 2. The values are of the relaxed structure.", "rev-vdW-DF2": 2.17, "r²SCAN+rVV10": 2.29, "optB88-vdW": 2.2, "BEEF-vdW": 2.34}, {"member": "R = pentafluorophenyl", "note": "Protons moved as it relaxed. In each cell the molecules have given 4 to the face, where by the equation they give 2. The values are of the relaxed structure.", "rev-vdW-DF2": 2.15, "r²SCAN+rVV10": 2.25, "optB88-vdW": 2.18, "BEEF-vdW": 2.35}, {"member": "R = phenyl", "note": "Protons moved as it relaxed. In each cell the molecules have given 4 to the face, where by the equation they give 2. The values are of the relaxed structure.", "rev-vdW-DF2": 0.57, "r²SCAN+rVV10": 0.67, "optB88-vdW": 0.58, "BEEF-vdW": 0.74}, {"member": "R = benzyl", "note": "Protons moved as it relaxed. In each cell the molecules have given 4 to the face, where by the equation they give 2. The values are of the relaxed structure.", "rev-vdW-DF2": 0.45, "r²SCAN+rVV10": 0.54, "optB88-vdW": 0.46, "BEEF-vdW": 0.61}, {"member": "R = 1H,1H,2H,2H-perfluorodecyl", "note": "Protons moved as it relaxed. In each cell the molecules have given 4 to the face, where by the equation they give 2. The values are of the relaxed structure.", "rev-vdW-DF2": 2.19, "r²SCAN+rVV10": 2.31, "optB88-vdW": 2.22, "BEEF-vdW": 2.36}, {"member": "R = 11-aminoundecyl", "note": "Protons moved as it relaxed. In each cell the molecules have given 4 to the face, where by the equation they give 2. The values are of the relaxed structure.", "rev-vdW-DF2": 0.83, "r²SCAN+rVV10": 0.94, "optB88-vdW": 0.85, "BEEF-vdW": 1.0}, {"member": "R = 11-hydroxyundecyl", "note": "Protons moved as it relaxed. In each cell the molecules have given 4 to the face, where by the equation they give 2. The values are of the relaxed structure.", "rev-vdW-DF2": 0.64, "r²SCAN+rVV10": 0.72, "optB88-vdW": 0.66, "BEEF-vdW": 0.81}, {"member": "R = undec-10-enyl", "note": "Protons moved as it relaxed. In each cell the molecules have given 4 to the face, where by the equation they give 2. The values are of the relaxed structure.", "rev-vdW-DF2": 0.94, "r²SCAN+rVV10": 1.04, "optB88-vdW": 0.96, "BEEF-vdW": 1.1}, {"member": "R = undecyl", "note": "Protons moved as it relaxed. In each cell the molecules have given 4 to the face, where by the equation they give 2. The values are of the relaxed structure.", "rev-vdW-DF2": 1.19, "r²SCAN+rVV10": 1.3, "optB88-vdW": 1.21, "BEEF-vdW": 1.36}, {"member": "R = 12,12,12-trifluorododecyl", "note": "Protons moved as it relaxed. In each cell the molecules have given 4 to the face, where by the equation they give 2. The values are of the relaxed structure.", "rev-vdW-DF2": 1.47, "r²SCAN+rVV10": 1.59, "optB88-vdW": 1.49, "BEEF-vdW": 1.64}, {"member": "R = biphenyl-4-yl", "note": "Protons moved as it relaxed. In each cell the molecules have given 4 to the face, where by the equation they give 2. The values are of the relaxed structure.", "rev-vdW-DF2": 1.43, "r²SCAN+rVV10": 1.56, "optB88-vdW": 1.45, "BEEF-vdW": 1.6}, {"member": "R = dodecyl", "note": "Protons moved as it relaxed. In each cell the molecules have given 4 to the face, where by the equation they give 2. The values are of the relaxed structure.", "rev-vdW-DF2": 1.11, "r²SCAN+rVV10": 1.23, "optB88-vdW": 1.14, "BEEF-vdW": 1.28}, {"member": "R = octadecyl", "note": "Protons moved as it relaxed. In each cell the molecules have given 4 to the face, where by the equation they give 2. The values are of the relaxed structure.", "rev-vdW-DF2": 1.05, "r²SCAN+rVV10": 1.17, "optB88-vdW": 1.08, "BEEF-vdW": 1.22}], "agreement": {"margin": 0.3, "all methods": {"on_each_member's_sign": {"agree": 15, "disagree": 0}, "on_each_pair's_order": {"agree": 74, "disagree": 0, "too_close_to_tell": 31}}, "r²SCAN+rVV10 against rev-vdW-DF2": {"on_each_member's_sign": {"agree": 15, "disagree": 0}, "on_each_pair's_order": {"agree": 74, "disagree": 0, "too_close_to_tell": 31}, "mean_difference": 0.109, "mean_absolute_difference_as_percent_of_the_mean_size": 9.2, "mean_absolute_difference_in_changes_between_members_as_percent_of_their_mean_size": 2.3}, "optB88-vdW against rev-vdW-DF2": {"on_each_member's_sign": {"agree": 15, "disagree": 0}, "on_each_pair's_order": {"agree": 74, "disagree": 0, "too_close_to_tell": 31}, "mean_difference": 0.0227, "mean_absolute_difference_as_percent_of_the_mean_size": 1.9, "mean_absolute_difference_in_changes_between_members_as_percent_of_their_mean_size": 1.1}, "BEEF-vdW against rev-vdW-DF2": {"on_each_member's_sign": {"agree": 15, "disagree": 0}, "on_each_pair's_order": {"agree": 74, "disagree": 0, "too_close_to_tell": 31}, "mean_difference": 0.173, "mean_absolute_difference_as_percent_of_the_mean_size": 14.6, "mean_absolute_difference_in_changes_between_members_as_percent_of_their_mean_size": 1.4}}}]}